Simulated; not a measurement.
{"series": "On the (110) face of a rutile difluoride, a metal atom takes 1 CO", "what_changes": "the compound", "about": "These values are gathered from the members' own records, and the series may have further members that aren't given here. A pair of members is compared in the methods that have both. The methods disagree on it if two put it in opposite orders, each by more than any stated margin, and it's otherwise too close to tell if one is within that margin. Signs are counted likewise. A percentage is null where the mean size is within the margin. Agreement between methods doesn't show that they're right.", "quantities": [{"quantity": "the energy to take up the last ligand, in eV", "methods_and_checks": ["A model of a step in thermal atomic layer etching. Materials and reagents are varied systematically, so this pair needn't be a known or workable etch. Each value is the energy of its equation's right side less the left, so a large positive one is a very unfavourable step. What isn't in square brackets is a gas. Each gas is the one written molecule, though some would condense or form dimers, as those of Al and Ga do strongly. Plane-wave PAW DFT, with no zero-point terms. Learned potentials proposed the structures, r²SCAN+rVV10 converged them, and any other method is a single point on those. RPBE has no dispersion term, so can put a state that dispersion binds, as it does a large adsorbed molecule, far too high. This sort of step hasn't been checked against measurements on surfaces. With two or more ligands on the atom, one search alone can miss a far lower form. "], "members": [{"member": "MgF₂", "note": "[surface] + CO → [Mg with 1 CO].", "r²SCAN+rVV10": -0.57, "HSE06-D3(BJ)": -0.53, "rev-vdW-DF2": -0.49, "RPBE": -0.2, "ωB97M-V": -0.51}, {"member": "ZnF₂", "note": "[surface] + CO → [Zn with 1 CO].", "r²SCAN+rVV10": -0.68, "HSE06-D3(BJ)": -0.56, "rev-vdW-DF2": -0.56, "RPBE": -0.16, "ωB97M-V": -0.56}], "agreement": {"margin": 0.03, "all methods but RPBE": {"on_each_member's_sign": {"agree": 2, "disagree": 0}, "on_each_pair's_order": {"agree": 0, "disagree": 0, "too_close_to_tell": 1}}, "all methods": {"on_each_member's_sign": {"agree": 2, "disagree": 0}, "on_each_pair's_order": {"agree": 0, "disagree": 1}}, "HSE06-D3(BJ) against r²SCAN+rVV10": {"on_each_member's_sign": {"agree": 2, "disagree": 0}, "on_each_pair's_order": {"agree": 0, "disagree": 0, "too_close_to_tell": 1}, "mean_difference": 0.08, "mean_absolute_difference_as_percent_of_the_mean_size": 12.8, "mean_absolute_difference_in_changes_between_members_as_percent_of_their_mean_size": 72.7}, "rev-vdW-DF2 against r²SCAN+rVV10": {"on_each_member's_sign": {"agree": 2, "disagree": 0}, "on_each_pair's_order": {"agree": 1, "disagree": 0}, "mean_difference": 0.1, "mean_absolute_difference_as_percent_of_the_mean_size": 16.0, "mean_absolute_difference_in_changes_between_members_as_percent_of_their_mean_size": 36.4}, "ωB97M-V against r²SCAN+rVV10": {"on_each_member's_sign": {"agree": 2, "disagree": 0}, "on_each_pair's_order": {"agree": 1, "disagree": 0}, "mean_difference": 0.09, "mean_absolute_difference_as_percent_of_the_mean_size": 14.4, "mean_absolute_difference_in_changes_between_members_as_percent_of_their_mean_size": 54.5}, "RPBE against r²SCAN+rVV10": {"on_each_member's_sign": {"agree": 2, "disagree": 0}, "on_each_pair's_order": {"agree": 0, "disagree": 1}, "mean_difference": 0.445, "mean_absolute_difference_as_percent_of_the_mean_size": 71.2, "mean_absolute_difference_in_changes_between_members_as_percent_of_their_mean_size": 136.4}}}, {"quantity": "the energy for the atom to leave with its ligands, in eV", "methods_and_checks": ["A model of a step in thermal atomic layer etching. Materials and reagents are varied systematically, so this pair needn't be a known or workable etch. Each value is the energy of its equation's right side less the left, so a large positive one is a very unfavourable step. What isn't in square brackets is a gas. Each gas is the one written molecule, though some would condense or form dimers, as those of Al and Ga do strongly. Plane-wave PAW DFT, with no zero-point terms. Learned potentials proposed the structures, r²SCAN+rVV10 converged them, and any other method is a single point on those. RPBE has no dispersion term, so can put a state that dispersion binds, as it does a large adsorbed molecule, far too high. This sort of step hasn't been checked against measurements on surfaces. With two or more ligands on the atom, one search alone can miss a far lower form. "], "members": [{"member": "MgF₂", "note": "[Mg with 1 CO] → [vacancy] + MgF₂(CO). In r²SCAN+rVV10 the vacancy can heal by 1.0 eV.", "r²SCAN+rVV10": 6.29, "HSE06-D3(BJ)": 6.03, "rev-vdW-DF2": 5.49, "RPBE": 4.24, "ωB97M-V": 6.06}, {"member": "ZnF₂", "note": "[Zn with 1 CO] → [vacancy] + ZnF₂(CO). In r²SCAN+rVV10 the vacancy can heal by 0.7 eV.", "r²SCAN+rVV10": 4.43, "HSE06-D3(BJ)": 3.91, "rev-vdW-DF2": 3.47, "RPBE": 1.9, "ωB97M-V": 4.2}], "agreement": {"margin": 0.03, "all methods but RPBE": {"on_each_member's_sign": {"agree": 2, "disagree": 0}, "on_each_pair's_order": {"agree": 1, "disagree": 0}}, "all methods": {"on_each_member's_sign": {"agree": 2, "disagree": 0}, "on_each_pair's_order": {"agree": 1, "disagree": 0}}, "HSE06-D3(BJ) against r²SCAN+rVV10": {"on_each_member's_sign": {"agree": 2, "disagree": 0}, "on_each_pair's_order": {"agree": 1, "disagree": 0}, "mean_difference": -0.39, "mean_absolute_difference_as_percent_of_the_mean_size": 7.3, "mean_absolute_difference_in_changes_between_members_as_percent_of_their_mean_size": 14.0}, "rev-vdW-DF2 against r²SCAN+rVV10": {"on_each_member's_sign": {"agree": 2, "disagree": 0}, "on_each_pair's_order": {"agree": 1, "disagree": 0}, "mean_difference": -0.88, "mean_absolute_difference_as_percent_of_the_mean_size": 16.4, "mean_absolute_difference_in_changes_between_members_as_percent_of_their_mean_size": 8.6}, "ωB97M-V against r²SCAN+rVV10": {"on_each_member's_sign": {"agree": 2, "disagree": 0}, "on_each_pair's_order": {"agree": 1, "disagree": 0}, "mean_difference": -0.23, "mean_absolute_difference_as_percent_of_the_mean_size": 4.3, "mean_absolute_difference_in_changes_between_members_as_percent_of_their_mean_size": 0.0}, "RPBE against r²SCAN+rVV10": {"on_each_member's_sign": {"agree": 2, "disagree": 0}, "on_each_pair's_order": {"agree": 1, "disagree": 0}, "mean_difference": -2.29, "mean_absolute_difference_as_percent_of_the_mean_size": 42.7, "mean_absolute_difference_in_changes_between_members_as_percent_of_their_mean_size": 25.8}}}, {"quantity": "the energy of the whole removal from this site, in eV", "methods_and_checks": ["A model of a step in thermal atomic layer etching. Materials and reagents are varied systematically, so this pair needn't be a known or workable etch. Each value is the energy of its equation's right side less the left, so a large positive one is a very unfavourable step. What isn't in square brackets is a gas. Each gas is the one written molecule, though some would condense or form dimers, as those of Al and Ga do strongly. Plane-wave PAW DFT, with no zero-point terms. Learned potentials proposed the structures, r²SCAN+rVV10 converged them, and any other method is a single point on those. RPBE has no dispersion term, so can put a state that dispersion binds, as it does a large adsorbed molecule, far too high. This sort of step hasn't been checked against measurements on surfaces. With two or more ligands on the atom, one search alone can miss a far lower form. "], "members": [{"member": "MgF₂", "note": "[surface] + CO → [vacancy] + MgF₂(CO). In r²SCAN+rVV10 the vacancy can heal by 1.0 eV.", "r²SCAN+rVV10": 5.72, "HSE06-D3(BJ)": 5.5, "rev-vdW-DF2": 5.0, "RPBE": 4.03, "ωB97M-V": 5.54}, {"member": "ZnF₂", "note": "[surface] + CO → [vacancy] + ZnF₂(CO). In r²SCAN+rVV10 the vacancy can heal by 0.7 eV.", "r²SCAN+rVV10": 3.75, "HSE06-D3(BJ)": 3.35, "rev-vdW-DF2": 2.91, "RPBE": 1.74, "ωB97M-V": 3.64}], "agreement": {"margin": 0.03, "all methods but RPBE": {"on_each_member's_sign": {"agree": 2, "disagree": 0}, "on_each_pair's_order": {"agree": 1, "disagree": 0}}, "all methods": {"on_each_member's_sign": {"agree": 2, "disagree": 0}, "on_each_pair's_order": {"agree": 1, "disagree": 0}}, "HSE06-D3(BJ) against r²SCAN+rVV10": {"on_each_member's_sign": {"agree": 2, "disagree": 0}, "on_each_pair's_order": {"agree": 1, "disagree": 0}, "mean_difference": -0.31, "mean_absolute_difference_as_percent_of_the_mean_size": 6.5, "mean_absolute_difference_in_changes_between_members_as_percent_of_their_mean_size": 9.1}, "rev-vdW-DF2 against r²SCAN+rVV10": {"on_each_member's_sign": {"agree": 2, "disagree": 0}, "on_each_pair's_order": {"agree": 1, "disagree": 0}, "mean_difference": -0.78, "mean_absolute_difference_as_percent_of_the_mean_size": 16.5, "mean_absolute_difference_in_changes_between_members_as_percent_of_their_mean_size": 6.1}, "ωB97M-V against r²SCAN+rVV10": {"on_each_member's_sign": {"agree": 2, "disagree": 0}, "on_each_pair's_order": {"agree": 1, "disagree": 0}, "mean_difference": -0.145, "mean_absolute_difference_as_percent_of_the_mean_size": 3.1, "mean_absolute_difference_in_changes_between_members_as_percent_of_their_mean_size": 3.6}, "RPBE against r²SCAN+rVV10": {"on_each_member's_sign": {"agree": 2, "disagree": 0}, "on_each_pair's_order": {"agree": 1, "disagree": 0}, "mean_difference": -1.85, "mean_absolute_difference_as_percent_of_the_mean_size": 39.1, "mean_absolute_difference_in_changes_between_members_as_percent_of_their_mean_size": 16.2}}}, {"quantity": "the energy of the whole removal from the bulk crystal, in eV", "methods_and_checks": ["A model of a step in thermal atomic layer etching. Materials and reagents are varied systematically, so this pair needn't be a known or workable etch. Each value is the energy of its equation's right side less the left, so a large positive one is a very unfavourable step. What isn't in square brackets is a gas. Each gas is the one written molecule, though some would condense or form dimers, as those of Al and Ga do strongly. Plane-wave PAW DFT, with no zero-point terms. Learned potentials proposed the structures, r²SCAN+rVV10 converged them, and any other method is a single point on those. RPBE has no dispersion term, so can put a state that dispersion binds, as it does a large adsorbed molecule, far too high. This sort of step hasn't been checked against measurements on surfaces. With two or more ligands on the atom, one search alone can miss a far lower form. "], "members": [{"member": "MgF₂", "note": "[Mg's share of the crystal] + CO → MgF₂(CO).", "r²SCAN+rVV10": 3.89, "HSE06-D3(BJ)": 3.78, "rev-vdW-DF2": 3.4, "RPBE": 2.7, "ωB97M-V": 3.77}, {"member": "ZnF₂", "note": "[Zn's share of the crystal] + CO → ZnF₂(CO).", "r²SCAN+rVV10": 2.57, "HSE06-D3(BJ)": 2.34, "rev-vdW-DF2": 1.98, "RPBE": 1.19, "ωB97M-V": 2.51}], "agreement": {"margin": 0.03, "all methods but RPBE": {"on_each_member's_sign": {"agree": 2, "disagree": 0}, "on_each_pair's_order": {"agree": 1, "disagree": 0}}, "all methods": {"on_each_member's_sign": {"agree": 2, "disagree": 0}, "on_each_pair's_order": {"agree": 1, "disagree": 0}}, "HSE06-D3(BJ) against r²SCAN+rVV10": {"on_each_member's_sign": {"agree": 2, "disagree": 0}, "on_each_pair's_order": {"agree": 1, "disagree": 0}, "mean_difference": -0.17, "mean_absolute_difference_as_percent_of_the_mean_size": 5.3, "mean_absolute_difference_in_changes_between_members_as_percent_of_their_mean_size": 9.1}, "rev-vdW-DF2 against r²SCAN+rVV10": {"on_each_member's_sign": {"agree": 2, "disagree": 0}, "on_each_pair's_order": {"agree": 1, "disagree": 0}, "mean_difference": -0.54, "mean_absolute_difference_as_percent_of_the_mean_size": 16.7, "mean_absolute_difference_in_changes_between_members_as_percent_of_their_mean_size": 7.6}, "ωB97M-V against r²SCAN+rVV10": {"on_each_member's_sign": {"agree": 2, "disagree": 0}, "on_each_pair's_order": {"agree": 1, "disagree": 0}, "mean_difference": -0.09, "mean_absolute_difference_as_percent_of_the_mean_size": 2.8, "mean_absolute_difference_in_changes_between_members_as_percent_of_their_mean_size": 4.5}, "RPBE against r²SCAN+rVV10": {"on_each_member's_sign": {"agree": 2, "disagree": 0}, "on_each_pair's_order": {"agree": 1, "disagree": 0}, "mean_difference": -1.28, "mean_absolute_difference_as_percent_of_the_mean_size": 39.8, "mean_absolute_difference_in_changes_between_members_as_percent_of_their_mean_size": 14.4}}}]}